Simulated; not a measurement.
{"material": "F-43m InSb(110) on P2₁/c XeF₄(10-2)", "family": "junctions of semiconductors and insulators", "design": {"substrate": "XeF4", "film": "InSb", "fit": 1}, "method": "Our DFT code. r²SCAN+rVV10 with PAW at 480 eV and a dipole correction, on two stoichiometric slabs that meet at one interface, in vacuum. A metal's slab is about 12 Å thick, and another's about 18 to 22 Å, or less in the densest crystals. The learned potential PET-MAD, with D3, thins the strained film, relaxes each slab's far face, and searches the placings of a few stored endings. It moves a magnetic metal, and some other magnets, only as a whole, and those thin as a usual metal does. For up to three pairs of endings, DFT then relaxes up to 6 Å on each side of the interface, with the rest of the film rigid, and the same atoms of each slab alone. The values are those of the pair with the highest work of separation less the cost of its two cuts, which is the potential's less what the bare slabs gain in DFT. Band edges are the unstrained bulk crystals' in HSE06, plus spin–orbit shifts from r²SCAN in VASP where an element is as heavy as Cu (in a magnet, only with Se, Br, Te or I). They are lined up by the atoms' potentials in each slab's middle, and followed to the interface along any field there. Where a metal's carriers enter r²SCAN's own bands, they are read just behind the relaxed atoms. The crystals were relaxed once beforehand in VASP's r²SCAN+rVV10, and PET-MAD ranked their faces.", "check_against_measurements": {"summary": "The valence offsets were compared with published measurements on 103 pairs, whatever face was measured, and the conduction offsets on 40, many of them derived from measured gaps. They were 0.91 and 0.93 eV off (root mean square). Half of the valence offsets were within 0.38 eV, but 19 missed by over 1 eV, and the worst by 3.9 eV. Sorted afterwards, those with a face that is said to be made neutral by a partly filled plane, or with a warning of a field, did no better than predicting no change, and those with a gap of over 6 eV were about 1.2 eV off. The work and the dipole are unchecked. About a fifth of the library was added after this comparison: most of its magnets, ordered alloys and semimetals, every crystal of over 24 atoms, and those with Pr, Nd or a noble gas.", "properties": {"valence offset": {"bar": "missed, with a mean error in a change of 0.92 eV, against a bar of 0.35 and 1.76 for predicting no change", "least_change_taken_as_resolved": "0.95 eV"}, "conduction offset": {"bar": "missed, with a mean error in a change of 0.70 eV, against a bar of 0.35 and 1.42 for predicting no change", "least_change_taken_as_resolved": "0.95 eV"}}}, "known_limit": "Our DFT code often warns that a k-mesh, which is shifted off Γ, lacks the crystal's symmetry. For 107 bulk crystals with that warning, the HSE06 gaps were within 0.1 eV of VASP's. Its effect on the slabs is untested.", "no_result": "In the learned potential PET-MAD the two crystals' atoms mix at once, so the search found no abrupt interface.", "run_times": ["HSE06 band edges of a bulk crystal in our DFT code, 2 runs (2 to 10 atoms): 6 to 10 s each on 16 vCPUs (AMD EPYC).", "r²SCAN+rVV10 potentials and edges of a bulk crystal in our DFT code, 2 runs (2 to 10 atoms): 5 to 11 s each on 16 vCPUs (AMD EPYC)."]}